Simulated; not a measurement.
{"property": "wetting of a surface by a metal: the energies of its first pseudomorphic layers", "metal": "Ir", "substrate": "monolayer WSe₂", "series": ["Whole layers on monolayer WSe₂, by the metal", "Whole layers of Ir, by the substrate"], "slab": "It's one free-standing layer. Its cell has 3 atoms.", "method": "Plane-wave PAW DFT, with a dipole correction, a 15×15 k-mesh and 0.15 eV of Gaussian smearing, from which the energies are extrapolated to none. r²SCAN+rVV10 (cutoff 570 eV) chose the structures. PBEsol (420 eV) and rev-vdW-DF2 (420 eV) relaxed those again wherever they give a value, with no wider search. Each of these has its own lattice constant. In the DFT code each final energy had a search for lower electronic states with collinear spins, which doesn't try every magnetic order. There is no spin–orbit, zero-point or thermal term, and no vibrations were calculated. The free atom is in each method's lowest state, which needn't be the real atom's.", "search": "Each layer has one atom in the face's smallest cell. It was relaxed from several symmetric places on each of the lowest stacks so far. Each method then relaxed the best again from a shifted start with no symmetry, while the other places may be saddles. Structures in which the metal tears the sheet weren't searched for, and can lie lower. The face's smallest cell allows nothing with a longer period, such as a slightly denser or looser layer, a dislocation, a ripple, or an alloy or antiferromagnetic order within a layer, any of which could lie lower. The clean face is unreconstructed too, which favours wetting where the real one reconstructs.", "definitions": "A layer's energy is the best stack's with it less the best without it, for each atom, over the unstrained bulk metal. If the first is negative, a whole layer is lower than large islands on this bare surface, so the metal wets it in equilibrium. If it's positive, this pseudomorphic layer alone doesn't wet.", "known_errors": "This method missed our own mark against measurements. In r²SCAN+rVV10 the first layer's sign gave the observed growth in 29 of 35 pairs, and wrongly said 'wets' in 1 and 'does not wet' in 5, while guessing that metals alone are wetted gets 29. Most of the latter misses are cobalt's. Real growth needn't be in equilibrium, and no nitride or carbide was among those pairs. On twelve of their own faces, metals' layers, which should be zero, were within 0.04 eV of it (about 1% of their cohesive energies). The smallest cell can hold a layer that isn't stable. ", "layers'_energies_over_the_bulk_metal_eV": {"layer 1": {"r²SCAN+rVV10": 3.92, "PBEsol": 3.87, "rev-vdW-DF2": 3.72}, "layer 2": {"r²SCAN+rVV10": 0.65, "PBEsol": 0.69, "rev-vdW-DF2": 0.62}, "layer 3": {"r²SCAN+rVV10": 0.68, "PBEsol": 0.88, "rev-vdW-DF2": 0.75}}, "agreement_on_the_sign": {"layer 1": "all 3 methods agree", "layer 2": "all 3 methods agree", "layer 3": "all 3 methods agree"}, "first_layer's_change_of_the_surface_energy_J_per_m2": {"r²SCAN+rVV10": 6.66, "PBEsol": 6.69, "rev-vdW-DF2": 6.3}, "first_layer's_binding_against_free_atoms_eV": {"r²SCAN+rVV10": 3.66, "PBEsol": 4.51, "rev-vdW-DF2": 3.99}, "free_atom's_unpaired_electrons": {"r²SCAN+rVV10": 3.0, "PBEsol": 3.0, "rev-vdW-DF2": 3.0}, "bulk_metal_cohesive_energy_eV": {"r²SCAN+rVV10": 7.58, "PBEsol": 8.38, "rev-vdW-DF2": 7.71}, "in_r²SCAN+rVV10": {"surface_cell_ang": [[3.299, 0.0], [1.65, 2.857]], "bulk_metal": "fcc, with a = 3.834 Å", "principal_strains_of_the_layers_percent": {"against its own fcc (111)": [21.7, 21.7]}, "clean_slab": {"highest_filled_and_lowest_empty_level_on_the_mesh_from_the_vacuum_eV": [-5.34, -3.64]}, "with 1 layer": {"neighbours_beneath_from_the_first_layer_up": ["1 Se at 2.29 Å, and straight above Se at a depth of 2.29 Å"], "top_layer's_other_places_over_this_one_eV": {"3 Se at 2.37 Å, and straight above W at a depth of 3.11 Å": 0.05, "3 Se at 2.55 Å": 0.33}, "bader_charges_from_the_first_layer_up_e": [-0.08], "Hirshfeld_moments_from_the_first_layer_up_muB": [0.81], "top_layer's_d_band_centre_within_-10_to_8_eV_of_the_Fermi_level_eV": -1.15, "work_function_eV": 4.62, "atoms_ang": ["Se 1.650 0.954 2.055", "W 0.000 0.001 3.720", "Se 1.650 0.953 5.377", "Ir 1.650 0.950 7.671"]}, "with 2 layers": {"neighbours_beneath_from_the_first_layer_up": ["1 Se at 2.46 Å, and straight above Se at a depth of 2.46 Å", "3 Ir at 2.51 Å"], "bader_charges_from_the_first_layer_up_e": [0.05, -0.03], "Hirshfeld_moments_from_the_first_layer_up_muB": [0.85, 1.13], "top_layer's_d_band_centre_within_-10_to_8_eV_of_the_Fermi_level_eV": -2.04, "work_function_eV": 4.91, "atoms_ang": ["Se 1.650 0.952 2.024", "W 0.000 0.000 3.686", "Se 1.650 0.952 5.364", "Ir 1.650 0.952 7.825", "Ir 3.299 1.904 9.456"]}, "with 3 layers": {"neighbours_beneath_from_the_first_layer_up": ["1 Se at 2.50 Å, and straight above Se at a depth of 2.50 Å", "2 Ir at 2.54 Å and 1 Ir at 2.55 Å", "3 Ir at 2.49 Å, and straight above W at a depth of 7.47 Å"], "bader_charges_from_the_first_layer_up_e": [-0.1, 0.23, -0.11], "Hirshfeld_moments_from_the_first_layer_up_muB": [0.72, 1.11, 1.11], "top_layer's_d_band_centre_within_-10_to_8_eV_of_the_Fermi_level_eV": -2.05, "work_function_eV": 4.65, "atoms_ang": ["Se 1.650 0.954 2.027", "W 0.000 0.002 3.691", "Se 1.650 0.954 5.366", "Ir 1.650 0.950 7.870", "Ir 3.299 1.901 9.558", "Ir 4.949 2.855 11.159"]}}, "run_times": ["r²SCAN+rVV10 scan of a sheet's lattice constant in the DFT code (3 atoms): 15 s on 8 vCPUs (AMD EPYC).", "r²SCAN+rVV10 relaxation of a clean slab (3 atoms): 20 s on 16 vCPUs (AMD EPYC).", "r²SCAN+rVV10 relaxation of whole layers, with the search for lower states, in the DFT code, 27 runs (4 to 6 atoms): 75 to 419 s each on 8 vCPUs (AMD EPYC).", "r²SCAN+rVV10 relaxation of whole layers from a shifted start, with no symmetry, in the DFT code, 3 runs (4 to 6 atoms): 64 to 104 s each on 8 vCPUs (AMD EPYC).", "PBEsol scan of a sheet's lattice constant in the DFT code (3 atoms): 18 s on 8 vCPUs (AMD EPYC).", "PBEsol relaxation of a clean slab (3 atoms): 4 s on 16 vCPUs (AMD EPYC).", "PBEsol relaxation of whole layers, with the search for lower states, in the DFT code, 3 runs (4 to 6 atoms): 35 to 77 s each on 8 vCPUs (AMD EPYC).", "PBEsol relaxation of whole layers from a shifted start, with no symmetry, in the DFT code, 3 runs (4 to 6 atoms): 27 to 32 s each on 8 vCPUs (AMD EPYC).", "rev-vdW-DF2 scan of a sheet's lattice constant in the DFT code (3 atoms): 22 s on 8 vCPUs (AMD EPYC).", "rev-vdW-DF2 relaxation of a clean slab (3 atoms): 6 s on 16 vCPUs (AMD EPYC).", "rev-vdW-DF2 relaxation of whole layers, with the search for lower states, in the DFT code, 3 runs (4 to 6 atoms): 31 to 54 s each on 8 vCPUs (AMD EPYC).", "rev-vdW-DF2 relaxation of whole layers from a shifted start, with no symmetry, in the DFT code, 3 runs (4 to 6 atoms): 30 to 37 s each on 8 vCPUs (AMD EPYC, Intel Xeon).", "r²SCAN+rVV10 single point of a clean slab, with the search for lower states, in the DFT code (3 atoms): 24 s on 16 vCPUs (AMD EPYC).", "r²SCAN+rVV10 states of a free atom in the DFT code (1 atoms): 242 s on 8 vCPUs (AMD EPYC).", "r²SCAN+rVV10 relaxation of a bulk metal in the DFT code (1 atoms): 12 s on 8 vCPUs (AMD EPYC).", "PBEsol single point of a clean slab, with the search for lower states, in the DFT code (3 atoms): 12 s on 16 vCPUs (AMD EPYC).", "PBEsol states of a free atom in the DFT code (1 atoms): 30 s on 8 vCPUs (AMD EPYC).", "PBEsol relaxation of a bulk metal in the DFT code (1 atoms): 8 s on 8 vCPUs (AMD EPYC).", "rev-vdW-DF2 single point of a clean slab, with the search for lower states, in the DFT code (3 atoms): 13 s on 16 vCPUs (AMD EPYC).", "rev-vdW-DF2 states of a free atom in the DFT code (1 atoms): 164 s on 8 vCPUs (AMD EPYC).", "rev-vdW-DF2 relaxation of a bulk metal in the DFT code (1 atoms): 7 s on 8 vCPUs (AMD EPYC)."]}